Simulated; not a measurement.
{"series": "Reactions of WH(CH3)5 in the gas: exchange at W–CH3", "what_changes": "the other molecule", "about": "These values are gathered from the members' own records, and the series may have further members that aren't given here. A pair of members is compared in the methods that have both. The methods disagree on it if two put it in opposite orders, each by more than any stated margin, and it's otherwise too close to tell if one is within that margin. Signs are counted likewise. A percentage is null where the mean size is within the margin. Agreement between methods doesn't show that they're right.", "quantities": [{"quantity": "the reaction's enthalpy at 298 K, in kJ/mol", "methods_and_checks": ["Single points in def2-TZVPD in PySCF, on ωB97X-D3(BJ) structures (or in a few cases ωB97X-V's) that the learned potential OrbMol-v2 proposed, with harmonic thermal terms. Each is one reaction of free molecules in the gas, which was listed by rule, and the pair may react faster in another way. Against measurements on small molecules, ωB97M-V missed three of our five marks. Its reaction enthalpies are off by 7 kJ/mol on average (8%) in 27 cases with no transition metal, which passed, and by 20 (24%) in 14 with one, which missed. Its 16 rates of abstraction are off threefold on average, which passed. Its 12 other rates are off twentyfold, and their changes between like cases by 106%, which missed. The worst are its only two of transition metals: Ti(NMe2)4 with NH3 is ten million times too slow, for no known reason, and Fe(CO)4 with H2, which changes spin, 20,000 times too fast. Its 20 activation energies are off by 7 kJ/mol (42%), which missed. In that order CCSD(T), which lacks that Ti case, is off by 6%, 16%, elevenfold, eightfold and 21%. Four more cases have no calculated rate. Nearly all the rates are of silanes and germanes, and none is of Mo, W, Ru, Rh or Ir, nor of an exchange between centres, a silylation, an addition to an oxo or a transfer of O."], "members": [{"member": "WH(CH3)5 + AlH3 → WH2(CH3)4 + AlH2(CH3)", "note": "Its own record has doubts.", "ωB97M-V": -52.6, "PW6B95-D3(BJ)": -51.7, "PBE0-D3(BJ)": -55.6, "r²SCAN-D4": -54.0}, {"member": "WH(CH3)5 + BH3 → WH2(CH3)4 + BH2CH3", "ωB97M-V": -64.3, "PW6B95-D3(BJ)": -64.5, "PBE0-D3(BJ)": -69.8, "r²SCAN-D4": -66.6}, {"member": "WH(CH3)5 + H2 → WH2(CH3)4 + CH4", "ωB97M-V": -65.6, "PW6B95-D3(BJ)": -66.0, "PBE0-D3(BJ)": -68.9, "r²SCAN-D4": -63.4}, {"member": "WH(CH3)5 + SiH4 → WH2(CH3)4 + SiH3CH3", "ωB97M-V": -48.9, "PW6B95-D3(BJ)": -47.4, "PBE0-D3(BJ)": -52.1, "r²SCAN-D4": -48.5}], "agreement": {"margin": 4.0, "all methods": {"on_each_member's_sign": {"agree": 4, "disagree": 0}, "on_each_pair's_order": {"agree": 4, "disagree": 0, "too_close_to_tell": 2}}, "PW6B95-D3(BJ) against ωB97M-V": {"on_each_member's_sign": {"agree": 4, "disagree": 0}, "on_each_pair's_order": {"agree": 4, "disagree": 0, "too_close_to_tell": 2}, "mean_difference": 0.45, "mean_absolute_difference_as_percent_of_the_mean_size": 1.3, "mean_absolute_difference_in_changes_between_members_as_percent_of_their_mean_size": 11.0}, "PBE0-D3(BJ) against ωB97M-V": {"on_each_member's_sign": {"agree": 4, "disagree": 0}, "on_each_pair's_order": {"agree": 4, "disagree": 0, "too_close_to_tell": 2}, "mean_difference": -3.75, "mean_absolute_difference_as_percent_of_the_mean_size": 6.5, "mean_absolute_difference_in_changes_between_members_as_percent_of_their_mean_size": 12.3}, "r²SCAN-D4 against ωB97M-V": {"on_each_member's_sign": {"agree": 4, "disagree": 0}, "on_each_pair's_order": {"agree": 4, "disagree": 0, "too_close_to_tell": 2}, "mean_difference": -0.275, "mean_absolute_difference_as_percent_of_the_mean_size": 2.7, "mean_absolute_difference_in_changes_between_members_as_percent_of_their_mean_size": 24.8}}}, {"quantity": "the enthalpy of the fastest path's highest saddle over the free reactants at 298 K, in kJ/mol", "methods_and_checks": ["Single points in def2-TZVPD in PySCF, on ωB97X-D3(BJ) structures (or in a few cases ωB97X-V's) that the learned potential OrbMol-v2 proposed, with harmonic thermal terms. Each is one reaction of free molecules in the gas, which was listed by rule, and the pair may react faster in another way. Against measurements on small molecules, ωB97M-V missed three of our five marks. Its reaction enthalpies are off by 7 kJ/mol on average (8%) in 27 cases with no transition metal, which passed, and by 20 (24%) in 14 with one, which missed. Its 16 rates of abstraction are off threefold on average, which passed. Its 12 other rates are off twentyfold, and their changes between like cases by 106%, which missed. The worst are its only two of transition metals: Ti(NMe2)4 with NH3 is ten million times too slow, for no known reason, and Fe(CO)4 with H2, which changes spin, 20,000 times too fast. Its 20 activation energies are off by 7 kJ/mol (42%), which missed. In that order CCSD(T), which lacks that Ti case, is off by 6%, 16%, elevenfold, eightfold and 21%. Four more cases have no calculated rate. Nearly all the rates are of silanes and germanes, and none is of Mo, W, Ru, Rh or Ir, nor of an exchange between centres, a silylation, an addition to an oxo or a transfer of O."], "members": [{"member": "WH(CH3)5 + AlH3 → WH2(CH3)4 + AlH2(CH3)", "note": "Its own record has doubts.", "ωB97M-V": -122.1, "PW6B95-D3(BJ)": -127.9, "PBE0-D3(BJ)": -125.9, "r²SCAN-D4": -121.2}, {"member": "WH(CH3)5 + H2 → WH2(CH3)4 + CH4", "ωB97M-V": 27.5, "PW6B95-D3(BJ)": 31.1, "PBE0-D3(BJ)": 21.6, "r²SCAN-D4": 27.6}, {"member": "WH(CH3)5 + SiH4 → WH2(CH3)4 + SiH3CH3", "ωB97M-V": 30.7, "PW6B95-D3(BJ)": 23.3, "PBE0-D3(BJ)": 21.9, "r²SCAN-D4": 29.1}], "agreement": {"margin": 4.0, "all methods": {"on_each_member's_sign": {"agree": 3, "disagree": 0}, "on_each_pair's_order": {"agree": 2, "disagree": 0, "too_close_to_tell": 1}}, "PW6B95-D3(BJ) against ωB97M-V": {"on_each_member's_sign": {"agree": 3, "disagree": 0}, "on_each_pair's_order": {"agree": 2, "disagree": 0, "too_close_to_tell": 1}, "mean_difference": -3.2, "mean_absolute_difference_as_percent_of_the_mean_size": 9.3, "mean_absolute_difference_in_changes_between_members_as_percent_of_their_mean_size": 7.2}, "PBE0-D3(BJ) against ωB97M-V": {"on_each_member's_sign": {"agree": 3, "disagree": 0}, "on_each_pair's_order": {"agree": 2, "disagree": 0, "too_close_to_tell": 1}, "mean_difference": -6.17, "mean_absolute_difference_as_percent_of_the_mean_size": 10.3, "mean_absolute_difference_in_changes_between_members_as_percent_of_their_mean_size": 3.3}, "r²SCAN-D4 against ωB97M-V": {"on_each_member's_sign": {"agree": 3, "disagree": 0}, "on_each_pair's_order": {"agree": 2, "disagree": 0, "too_close_to_tell": 1}, "mean_difference": -0.2, "mean_absolute_difference_as_percent_of_the_mean_size": 1.4, "mean_absolute_difference_in_changes_between_members_as_percent_of_their_mean_size": 1.6}}}]}